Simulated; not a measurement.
{"property": "nucleation of a metal on a surface: a small cluster, flat against heaped", "metal": "Mo", "atoms": 4, "substrate": "a free monolayer of MoS₂, with one top S in 16 missing", "series": ["Mo clusters on a free monolayer of MoS₂, with one top S in 16 missing, by the number of atoms", "Clusters of 4 atoms on a free monolayer of MoS₂, with one top S in 16 missing, by the metal", "Clusters of 4 Mo atoms, by the substrate"], "slab": "The sheet has the bulk crystal's lattice, and one atom is held so that it can't drift. Its cell has 47 atoms.", "method": "Plane-wave PAW DFT, with a dipole correction, a 2×2 k-mesh and 0.03 eV of Gaussian smearing, from which the energies are extrapolated to none. r²SCAN+rVV10 (cutoff 450 eV) chose the structures. PBEsol (420 eV) and rev-vdW-DF2 (420 eV) relaxed those again wherever they give a value, with no wider search. All are on r²SCAN+rVV10's lattice. HSE06+D3(BJ) (420 eV) gives single points on r²SCAN+rVV10's structures. In the DFT code each final energy had a search for lower electronic states with collinear spins, which doesn't try every magnetic order. There is no spin–orbit, zero-point or thermal term, and no vibrations were calculated. The free atom is in each method's lowest state, which needn't be the real atom's.", "search": "The learned potentials PET-MAD-S v1.6.0 and PET-OMat-S v1.0.0 (with D3) and a third one relaxed 470 random, grown and altered starts, and any that split or came within 4.3 Å of its periodic image was dropped. r²SCAN+rVV10 at 450 eV on a 1×1 k-mesh shifted off Γ began to relax 18 of their low structures, and went on with 8, of which 4 had the full settings. A potential also chose some of the relaxations' steps, but every structure here ends on DFT's own forces (at most 0.06 eV/Å, or 0.08 in the other relaxed methods).", "definitions": "A cluster is heaped if an atom sits on top of others, or stands over 1.2 Å above one and clearly further from the slab, so an upright one counts. Any other is called flat, and can be tilted, puckered or even three-dimensional. Either may be a saddle. One under which a bond of the slab has parted counts apart, as reacted. Reactions, alloying and defects weren't searched for. But for their difference, the energies are of the lower of flat and heaped, and a positive binding is a gain.", "known_errors": "This method missed our own marks against measurements. In r²SCAN+rVV10, dimers' binding on metals had a median error of 47% (0.09 eV; always guessing the measured median gives 34%), too strong in 6 of 14, with the right sign in 10 of 11 changes over 0.1 eV. Lone atoms' binding, nearly all on metals, had a median error of 26% (0.53 eV; always guessing the measured median gives 15%), too strong in 21 of 26, with the right sign in 48 of 62 changes over 0.1 eV. Whether the flat cluster of six is the lower gave the observed wetting in 50 of 59 pairs, and wrongly said 'wets' in 9 and 'does not wet' in 0, while guessing that metals alone are wetted gets 50. No nitride, silica or passivated face was among these. A search of twice the effort from another seed, on 25 random pairs of this sort, ended over 0.1 eV lower for 8 of 129 structures and as much higher for 1 (by at most 1.2 eV, or 11% of that one's binding against free atoms). It found 6 forms that the first hadn't, and missed 3. With a denser mesh (and a metal one layer thicker) or a wider sheet, the binding per atom of 12 clusters of four against free atoms moved by at most 0.09 eV (2%). Heaped less flat moved by at most 0.11 eV (10% of its mean size), but for one case whose new search missed the lowest heap, by 2.0 eV.", "doubts": ["The lone adatom sits in the cell's one vacancy, so a binding against lone adatoms or smaller clusters sets one cluster on one vacancy against parts that each have their own. It's far weaker than the binding of an atom that arrives over the perfect sheet, and a negative value doesn't mean that the atoms repel.", "Some of these results are doubtful; see the notes after them."], "note": "Its flat form's atoms differ in height by 1.6 Å, so that form isn't a level layer.", "energies_eV": {"heaped less flat, for the whole cluster (positive if flat is lower)": {"r²SCAN+rVV10": -0.18, "PBEsol": -0.17, "rev-vdW-DF2": -0.13, "HSE06+D3(BJ)": -0.24}, "binding per atom, against lone adatoms": {"r²SCAN+rVV10": -0.06, "PBEsol": 0.35, "rev-vdW-DF2": 0.28, "HSE06+D3(BJ)": -0.48}, "binding of the last atom, against a lone adatom": {"r²SCAN+rVV10": 0.35, "PBEsol": 0.94, "rev-vdW-DF2": 0.89}, "energy per atom over the bulk metal": {"r²SCAN+rVV10": 2.37, "PBEsol": 2.31, "rev-vdW-DF2": 2.25}, "binding per atom, against free atoms": {"r²SCAN+rVV10": 3.61, "PBEsol": 4.81, "rev-vdW-DF2": 4.51, "HSE06+D3(BJ)": 3.75}, "binding against two clusters, of 2 and 2 atoms": {"r²SCAN+rVV10": -0.05, "PBEsol": 0.2, "rev-vdW-DF2": 0.31, "HSE06+D3(BJ)": -0.72}}, "agreement_on_the_sign": {"heaped less flat, for the whole cluster (positive if flat is lower)": "all 4 methods agree", "binding per atom, against lone adatoms": "the methods disagree"}, "reacted_over_the_lowest_intact_in_r²SCAN+rVV10_eV": -2.52, "structures_in_r²SCAN+rVV10": {"surface_cell_ang": [[12.69, 0.0], [-6.35, 10.99]], "flat": {"shape": "planar", "raised_atoms": 0, "distances_between_neighbours_ang": [2.15, 2.28, 2.39, 2.42, 2.91, 3.36], "each_atom's_nearest_in_the_slab_ang": ["S 2.38, S 2.54", "S 2.53", "S 2.45", "Mo 2.67, S 2.71, S 2.71, Mo 2.94, Mo 2.94"], "heights_over_the_clean_slab's_highest_atom_but_H_ang": [1.54, 2.13, 2.12, 0.48], "largest_move_of_a_slab_atom_but_H_ang": 0.19, "bader_charge_e": 1.37, "atoms'_Hirshfeld_moments_muB": [0.3, 0.7, -0.8, -0.2], "moment_of_the_cell_muB": 0.0, "highest_filled_and_lowest_empty_level_on_the_mesh_from_the_vacuum_eV": [-4.41, -3.9], "binding_within_the_cluster_lifted_off_and_frozen_eV": 7.32, "binding_of_that_frozen_cluster_to_the_slab_eV": 6.96, "distance_to_its_periodic_image_ang": 9.7, "atoms_from_its_middle_ang": ["Mo -0.48 -1.67 -0.03", "Mo 0.13 1.58 0.57", "Mo 1.35 -0.20 0.55", "Mo -1.00 0.28 -1.09"], "nearest_slab_atoms_ang": ["S 0.97 -2.78 -1.54", "S 2.50 -0.02 -1.61", "S 0.92 2.64 -1.59", "S -2.19 -2.77 -1.54", "Mo -2.25 0.91 -3.36", "S -3.64 -0.03 -1.62", "S -2.17 2.66 -1.67", "Mo -0.62 -1.81 -3.11", "Mo 0.94 0.88 -3.21"]}, "heaped": {"shape": "three-dimensional", "raised_atoms": 1, "distances_between_neighbours_ang": [2.16, 2.25, 2.4, 2.5, 2.91, 2.91], "each_atom's_nearest_in_the_slab_ang": ["S 2.42, S 2.51", "Mo 2.64, S 2.68, S 2.68, Mo 2.93, Mo 2.93", "S 2.47, S 2.54", "S 4.31"], "heights_over_the_clean_slab's_highest_atom_but_H_ang": [1.6, 0.55, 1.78, 3.32], "largest_move_of_a_slab_atom_but_H_ang": 0.23, "bader_charge_e": 1.3, "atoms'_Hirshfeld_moments_muB": [0.0, 0.3, -0.9, 0.8], "moment_of_the_cell_muB": 0.0, "highest_filled_and_lowest_empty_level_on_the_mesh_from_the_vacuum_eV": [-4.41, -3.83], "binding_within_the_cluster_lifted_off_and_frozen_eV": 6.92, "binding_of_that_frozen_cluster_to_the_slab_eV": 7.54, "distance_to_its_periodic_image_ang": 9.8, "atoms_from_its_middle_ang": ["Mo -1.14 1.03 -0.21", "Mo 0.80 0.55 -1.26", "Mo 0.20 -1.55 -0.04", "Mo 0.14 -0.04 1.51"], "nearest_slab_atoms_ang": ["S -2.87 0.27 -1.72", "S -1.33 -2.45 -1.74", "S -1.26 3.03 -1.72", "S 1.89 -2.43 -1.72", "Mo 1.95 1.26 -3.53", "S 3.40 0.31 -1.83", "S 1.84 2.96 -1.81", "Mo -1.23 1.21 -3.27", "Mo 0.32 -1.51 -3.29"]}, "reacted": {"shape": "planar", "distances_between_neighbours_ang": [2.23, 2.23, 2.71, 2.79], "each_atom's_nearest_in_the_slab_ang": ["S 2.61, S 2.63, Mo 2.68, S 2.79, Mo 2.85, Mo 2.99", "S 2.62, S 2.63, Mo 2.68, S 2.79, Mo 2.85, Mo 2.99", "S 2.31, S 2.46, S 2.49", "S 2.31, S 2.46, S 2.49"], "heights_over_the_clean_slab's_highest_atom_but_H_ang": [0.58, 0.58, 1.49, 1.49], "slab_bonds_parted": {"Mo–S": 3}, "largest_move_of_a_slab_atom_but_H_ang": 3.19, "bader_charge_e": 2.44, "atoms'_Hirshfeld_moments_muB": [0.0, 0.0, 0.6, 0.6], "moment_of_the_cell_muB": 2.0, "highest_filled_and_lowest_empty_level_on_the_mesh_from_the_vacuum_eV": [-4.51, -4.12], "distance_to_its_periodic_image_ang": 9.7, "atoms_from_its_middle_ang": ["Mo -1.36 1.02 -0.46", "Mo 1.36 1.02 -0.46", "Mo -1.40 -1.02 0.46", "Mo 1.40 -1.02 0.46"], "nearest_slab_atoms_ang": ["S 0.00 -2.29 -0.87", "S 0.00 0.55 1.75", "S -3.15 -2.15 -0.90", "S 3.15 -2.15 -0.90", "S 0.00 3.17 -1.05", "Mo 0.00 1.41 -2.74", "S -3.08 3.15 -0.95", "S 3.08 3.15 -0.95", "Mo -3.18 1.44 -2.61", "Mo 3.18 1.43 -2.61", "Mo 1.56 -1.19 -2.47", "Mo -1.55 -1.19 -2.47"]}}, "states_in_HSE06+D3(BJ)": {"flat": {"moment_of_the_cell_muB": 0.0, "highest_filled_and_lowest_empty_level_on_the_mesh_from_the_vacuum_eV": [-4.47, -3.65]}, "heaped": {"moment_of_the_cell_muB": 0.0, "highest_filled_and_lowest_empty_level_on_the_mesh_from_the_vacuum_eV": [-4.58, -3.53]}, "clean slab": {"band_edges_from_the_vacuum_on_a_3x3_mesh_through_Gamma_eV": [-6.25, -4.62]}, "D3's_part_of_heaped_less_flat_which_can_jump_with_coordination_eV": 0.13}, "lone_adatom": {"binding_against_the_free_atom_eV": {"r²SCAN+rVV10": 3.68, "PBEsol": 4.46, "rev-vdW-DF2": 4.23, "HSE06+D3(BJ)": 4.23}, "in_r²SCAN+rVV10": {"each_atom's_nearest_in_the_slab_ang": ["Mo 2.56, Mo 2.71, Mo 2.72, S 2.88, S 2.89"], "heights_over_the_clean_slab's_highest_atom_but_H_ang": [0.28], "largest_move_of_a_slab_atom_but_H_ang": 0.12, "bader_charge_e": 0.59, "atoms'_Hirshfeld_moments_muB": [2.0], "moment_of_the_cell_muB": 2.0, "highest_filled_and_lowest_empty_level_on_the_mesh_from_the_vacuum_eV": [-5.24, -4.63]}}, "free_atom's_unpaired_electrons": {"r²SCAN+rVV10": 6.0, "PBEsol": 6.0, "rev-vdW-DF2": 6.0, "HSE06+D3(BJ)": 6.0}, "bulk_metal_cohesive_energy_eV": {"r²SCAN+rVV10": 5.99, "PBEsol": 7.12, "rev-vdW-DF2": 6.76}, "clean_slab_in_r²SCAN+rVV10": {"band_edges_from_the_vacuum_on_a_3x3_mesh_through_Gamma_eV": [-6.02, -4.85]}, "other_runs": "Those of the lone adatom, the clean slab and the other references are in this pair's record of two atoms, and each smaller cluster's in its own.", "notes_on_the_results": {"doubts": ["With 2, 3 and 4 Mo a reacted structure lies lower in r²SCAN+rVV10, so the intact ones that the energies use are only metastable."]}, "run_times": ["relaxations with a learned potential, and not DFT, 5 runs (51 atoms): 1 to 14 s each on one shared H100.", "search for a cluster's structures on the learned potential PET-MAD-S v1.6.0 (51 atoms): 264 s on 8 vCPUs (AMD EPYC).", "search for a cluster's structures on the learned potential PET-OMat-S v1.0.0 (51 atoms): 277 s on 8 vCPUs (AMD EPYC).", "r²SCAN+rVV10 points of a first look at a cluster, in the DFT code, 12 runs (51 atoms): 159 to 322 s each on 8 vCPUs (AMD EPYC).", "r²SCAN+rVV10 points of a first look at a cluster (first steps chosen on PET-MAD-S v1.6.0, corrected to them), in the DFT code, 4 runs (51 atoms): 155 to 367 s each on 8 vCPUs (AMD EPYC).", "r²SCAN+rVV10 points of a first look at a cluster (first steps chosen on PET-OMat-S v1.0.0, corrected to them), in the DFT code, 2 runs (51 atoms): 157 to 261 s each on 8 vCPUs (AMD EPYC).", "r²SCAN+rVV10 points that relax a cluster (first steps chosen on PET-MAD-S v1.6.0, corrected to them), in the DFT code, 3 runs (51 atoms): 81 to 225 s each on 8 vCPUs (AMD EPYC).", "r²SCAN+rVV10 points that relax a cluster, in the DFT code, 5 runs (51 atoms): 72 to 642 s each on 8 vCPUs (AMD EPYC).", "r²SCAN+rVV10 points that relax a cluster, with the search for lower states, in the DFT code, 4 runs (51 atoms): 261 to 779 s each on 16 vCPUs (AMD EPYC).", "r²SCAN+rVV10 points that relax a cluster, with the search for lower states (first steps chosen on PET-MAD-S v1.6.0, corrected to them), in the DFT code (51 atoms): 607 s on 16 vCPUs (AMD EPYC).", "PBEsol points that relax a cluster, with the search for lower states, in the DFT code, 2 runs (51 atoms): 159 to 363 s each on 16 vCPUs (AMD EPYC).", "rev-vdW-DF2 points that relax a cluster, with the search for lower states, in the DFT code, 2 runs (51 atoms): 258 to 296 s each on 16 vCPUs (AMD EPYC, Intel Xeon).", "HSE06+D3(BJ) single point of a cluster on its slab, with the search for lower states, in the DFT code, 2 runs (51 atoms): 49 to 70 s each on one H200.", "r²SCAN+rVV10 single points of a cluster lifted off its slab, with the search for lower states, in the DFT code, 2 runs (4 atoms): 282 to 380 s each on 8 vCPUs (AMD EPYC)."]}